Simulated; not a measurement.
{"series": "Adsorption of GaEt3 on β-Ga₂O₃(010)", "what_changes": "how the surface is ended", "about": "These values are gathered from the members' own records, and the series may have further members that aren't given here. A pair of members is compared in the methods that have both. The methods disagree on it if two put it in opposite orders, each by more than any stated margin, and it's otherwise too close to tell if one is within that margin. Signs are counted likewise. A percentage is null where the mean size is within the margin. Agreement between methods doesn't show that they're right.", "quantities": [{"quantity": "adsorption energy, in eV", "methods_and_checks": ["Plane-wave PAW DFT, with one adsorbate in a periodic slab's cell. A learned potential proposed the poses, r²SCAN+rVV10 relaxed the best, and the other functionals took its lowest structure, which they relaxed again on metals and left as it was elsewhere, so another form may be lower in them. Each value is for the lowest structure found in which the adsorbate stays whole, counted from the clean slab and the free adsorbate, and is negative for binding. A member that reacted in every start, or in effect in its lowest structure, is missing. Reactions weren't searched for and no barrier was calculated, so a member with no remark on a lower product may be only metastable too. Members can also differ in their cell, as each one's coverage shows, and unlike surfaces in their slab's thickness and in how fully they're ended."], "members": [{"member": "bare β-Ga₂O₃(010)", "note": "0.7 per nm²; Ga bonded to the surface's O at 2.02 Å; counted from a metastable form of the clean slab; the search also met a lower product of a reaction, at -3.91 eV in r²SCAN+rVV10; its class is unchecked against measurements", "r²SCAN+rVV10": -2.25, "rev-vdW-DF2": -1.72, "RPBE-D3": -1.48, "HSE06-D3": -2.2, "ωB97M-V": -2.18}, {"member": "fluorinated β-Ga₂O₃(010), with 2.9 terminal F and 8.7 bridging F per nm²", "note": "0.7 per nm²; Ga bonded to the surface's F at 2.11 Å; counted from a metastable form of the clean slab; the search also met a lower product of a reaction, at -3.10 eV in r²SCAN+rVV10; its class is unchecked against measurements", "r²SCAN+rVV10": -1.39, "rev-vdW-DF2": -1.03, "RPBE-D3": -0.81, "HSE06-D3": -1.16, "ωB97M-V": -1.2}, {"member": "hydroxylated β-Ga₂O₃(010), with 5.8 terminal OH and 5.8 bridging OH per nm²", "note": "0.7 per nm²; Ga bonded to the surface's O at 2.12 Å; counted from a metastable form of the clean slab; its class is unchecked against measurements", "r²SCAN+rVV10": -1.33, "rev-vdW-DF2": -1.05, "RPBE-D3": -1.06, "HSE06-D3": -1.26, "ωB97M-V": -1.32}], "agreement": {"margin": 0.05, "all methods": {"on_each_member's_sign": {"agree": 3, "disagree": 0}, "on_each_pair's_order": {"agree": 2, "disagree": 1}}, "rev-vdW-DF2 against r²SCAN+rVV10": {"on_each_member's_sign": {"agree": 3, "disagree": 0}, "on_each_pair's_order": {"agree": 2, "disagree": 0, "too_close_to_tell": 1}, "mean_difference": 0.39, "mean_absolute_difference_as_percent_of_the_mean_size": 23.5, "mean_absolute_difference_in_changes_between_members_as_percent_of_their_mean_size": 27.2}, "RPBE-D3 against r²SCAN+rVV10": {"on_each_member's_sign": {"agree": 3, "disagree": 0}, "on_each_pair's_order": {"agree": 2, "disagree": 1}, "mean_difference": 0.54, "mean_absolute_difference_as_percent_of_the_mean_size": 32.6, "mean_absolute_difference_in_changes_between_members_as_percent_of_their_mean_size": 54.3}, "HSE06-D3 against r²SCAN+rVV10": {"on_each_member's_sign": {"agree": 3, "disagree": 0}, "on_each_pair's_order": {"agree": 2, "disagree": 1}, "mean_difference": 0.117, "mean_absolute_difference_as_percent_of_the_mean_size": 7.0, "mean_absolute_difference_in_changes_between_members_as_percent_of_their_mean_size": 19.6}, "ωB97M-V against r²SCAN+rVV10": {"on_each_member's_sign": {"agree": 3, "disagree": 0}, "on_each_pair's_order": {"agree": 2, "disagree": 1}, "mean_difference": 0.09, "mean_absolute_difference_as_percent_of_the_mean_size": 5.4, "mean_absolute_difference_in_changes_between_members_as_percent_of_their_mean_size": 19.6}}}]}